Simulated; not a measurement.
{"property": "cleavage with guests", "host": "NiAl", "host_structure": "B2", "plane": "(1 1 0)", "guest": "Ti on Ni sites", "coverage": "2.16 per nm², which is 1 in 4 of the plane's own cells", "series": ["The cleavage of B2 NiAl on (1 1 0), with guests on Ni sites, 1 in 4 cells", "The cleavage of B2 NiAl on (1 1 0), with Ti on Ni sites"], "definition": "The guests lie in an ordered sheet at the cut. The work of separation is the energy to part the crystal at a cut, per unit area, and so is the sum of the two new faces' energies. The rigid one moves the two sides apart with no atom relaxed, and the traction is its slope with the opening. The relaxed work's change for each guest is the guest's energy on the new face less that in the crystal, which is the segregation energy in Rice and Wang's theory of embrittlement. A negative one weakens the crystal. The number of guests is fixed, as in a fast fracture, and every cell is neutral. The relaxed work takes them from their lowest form in the crystal to their lowest on a face, and the rigid one parts the crystal as it has relaxed around them. The rigid values are those of one cut. The cut one layer further along, or one that leaves the guests on the other half, can be weaker. Other defects of the same atoms in the crystal, such as an interstitial guest beside a vacancy, weren't searched, and may be lower. The z axis is the plane's normal, so a slab's upper face is (1 1 0).", "method": "r²SCAN in VASP 6.6.1 (a patched build), on 56 sites that are 14.2 Å thick, in a cell of 7.01 × 7.01 Å at 71°, with about 12.5 Å of vacuum once they're apart. The learned potential PET-MAD ranked the plane's cuts, of which r²SCAN's lowest was taken, and searched the clean faces for a reconstruction in this cell. It then relaxed the guest from the faces' outermost Ni sites, and from each sort of Ni site in the crystal, in 22 relaxations. r²SCAN relaxed the lowest forms, and every value and structure here is DFT's. In the crystal the plane's lattice and the cell's lean were held, and its height relaxed on the coarser mesh, so the traction at no opening isn't quite zero. Moments were tried with the guest in the crystal and on a face. In the guest's relaxations, the host's own atoms were given moments only on a face whose clean form has some. Proposed forms in which a layer peels off were left out, since in a metastable crystal they begin another phase. So were clean faces on which the search's heat or hard shakes had put an atom on another element's site, or sunk one metal below another, which takes diffusion. The slab's middle, with 8 of its atoms, was held as in the crystal. The rest was relaxed on 15 k-points, and the energy is on 36 k-points, with Methfessel–Paxton smearing of 0.2 eV and, where its faces differ, a dipole correction. A relaxation had that only if the slab has a gap and its two vacuum levels differ by over 1 eV. The closed cell has the same points in the plane, and its cut was opened by lengthening its third vector, with fewer points along that as it opens, which can move the curve's tail by up to 3% of the work. All values are from plane waves to 600 eV and the PAW datasets Ni_sv_GW, Al and Ti_sv_GW. Stresses were corrected for the basis's Pulay stress. Moments, parallel on each face, were tried on any d elements among the atoms that lose bonds. A magnetic state is given if it's over 4 meV lower, so where moments are just setting in, a traction can be too high by a few per cent of the peak. PBEsol, RPBE and r²SCAN+rVV10 repeated the key energies, and the traction at r²SCAN's peak, as single points on its structures, strained to their own lattices, but for r²SCAN+rVV10, which is on r²SCAN's. The other functionals had the starting moments of r²SCAN's magnetic states, and tried no others. Bader's charges are from critic2. Neighbours are listed out to 3.02 Å, or to 1.22 times the nearest one's distance if that is more, and gaps are those on the k-mesh. There is no spin–orbit coupling, zero-point motion or temperature.", "known_errors": "Values of this sort haven't been checked against measurements. In a few tests, a finer k-mesh, a thicker slab or single points in a second code, our DFT code, moved a guest's change in the relaxed work by about 0.01 eV, or under 1% of its cell's work. A harder search of 9 random cases moved none by over 0.01 eV. Those forms are included, but a face, or a guest on a site, may have a lower one too. The changes in the rigid work and the traction depend far more on the guest's form, and on how it lies to the cut: with N in AlN, two equally low forms give the first as 0.0 and −1.0 eV. ", "doubts": ["Some of these results are doubtful; see the notes after them."], "change_in_the_relaxed_work_eV_per_guest": {"r2SCAN": -0.97, "PBEsol": -0.87, "RPBE": -0.78, "r2SCAN+rVV10": -0.98}, "agreement_on_that_change": "The methods agree on the sign. They span 0.2 eV, or 22% of their mean size.", "change_in_the_relaxed_work_percent": {"r2SCAN": -9.4, "PBEsol": -8.3, "RPBE": -9.0, "r2SCAN+rVV10": -8.4}, "change_in_the_rigid_work_eV_per_guest": {"r2SCAN": -0.48, "PBEsol": -0.44, "RPBE": -0.4, "r2SCAN+rVV10": -0.5}, "change_in_the_peak_traction_percent": {"r2SCAN": -2.8, "PBEsol": -3.3, "RPBE": -2.7, "r2SCAN+rVV10": -2.5}, "agreement_on_the_traction's_change": "The methods agree on the sign. They span 0.8 percentage points, or 28% of their mean size.", "relaxed_work_of_separation_J_per_m2": {"with_guests": {"r2SCAN": 3.22, "PBEsol": 3.32, "RPBE": 2.62, "r2SCAN+rVV10": 3.69}, "clean": {"r2SCAN": 3.55, "PBEsol": 3.62, "RPBE": 2.88, "r2SCAN+rVV10": 4.03}}, "peak_traction_GPa": {"with_guests": {"r2SCAN": 27.2, "PBEsol": 26.1, "RPBE": 22.2, "r2SCAN+rVV10": 28.3}, "clean": {"r2SCAN": 28.0, "PBEsol": 27.0, "RPBE": 22.9, "r2SCAN+rVV10": 29.0}}, "cut": {"bonds_broken_in_the_cell": "16 Ni–Al of 2.48 Å, 8 Ni–Ni of 2.86 Å, 8 Al–Al of 2.86 Å", "outermost_atoms": "4 Ni + 4 Al on both faces", "gap_between_its_atomic_planes_ang": 2.02}, "perfect_crystal_r2SCAN": {"space_group": "Pm-3m (221)", "conventional_cell_to_which_the_indices_refer": {"a_ang": 2.86}, "atoms": [{"element": "Ni", "neighbours_ang": "8 Al at 2.477, 6 Ni at 2.860", "bader_charge_e": -1.86}, {"element": "Al", "neighbours_ang": "8 Ni at 2.477, 6 Al at 2.860", "bader_charge_e": 1.86}]}, "guest_in_the_crystal_r2SCAN": {"distance_from_the_cut's_middle_ang": 1.03, "neighbours_ang": "4 Al at 2.588, 4 Al at 2.616, 2 Ni at 2.768, 2 Ni at 2.849, 2 Ni at 2.859", "bader_charge_e": 0.8, "moment_muB": 0.82, "expansion_along_the_normal_ang": 0.11, "starts_on_the_coarser_mesh": [{"start": "one of the search's", "energy_eV": 0.07, "distance_from_the_cut's_middle_ang": 1.03, "neighbours_ang": "4 Al at 2.607, 4 Al at 2.622, 2 Ni at 2.719, 4 Ni at 2.840"}, {"start": "a trial of moments", "ended": "as the one given"}], "structure": {"cell_ang": [[5.721, -4.045, 0.0], [5.721, 4.045, 0.0], [0.0, -2.023, 14.271]], "atoms_ang": ["Ni 0.000 2.013 1.012", "Al -1.477 0.008 1.140", "Ni 0.000 4.053 3.031", "Al -1.425 2.030 3.078", "Ni 0.000 6.076 5.095", "Al -1.419 4.043 5.098", "Ni 0.000 8.082 7.138", "Al -1.435 6.069 7.119", "Ni 0.000 10.106 9.201", "Al -1.431 8.096 9.157", "Ni 0.000 12.146 11.221", "Al -1.429 10.109 11.196", "Al -1.479 12.034 13.249", "Ni 2.862 2.029 1.041", "Al 1.477 0.008 1.140", "Ni 2.853 4.046 3.100", "Al 1.425 2.030 3.078", "Ni 2.865 6.064 5.110", "Al 1.419 4.043 5.098", "Ni 2.865 8.094 7.123", "Al 1.435 6.069 7.119", "Ni 2.853 10.112 9.133", "Al 1.431 8.096 9.157", "Ni 2.862 12.129 11.191", "Al 1.429 10.109 11.196", "Ni 2.768 14.158 13.252", "Al 1.479 12.034 13.249", "Ni 5.721 2.046 1.010", "Al 4.292 0.004 1.036", "Ni 5.721 4.039 3.117", "Al 4.289 2.017 3.075", "Ni 5.721 6.055 5.117", "Al 4.286 4.044 5.113", "Ni 5.721 8.103 7.115", "Al 4.302 6.070 7.134", "Ni 5.721 10.119 9.115", "Al 4.296 8.083 9.154", "Ni 5.721 12.113 11.222", "Al 4.244 10.105 11.092", "Ni 5.721 14.158 13.252", "Al 4.242 12.237 13.254", "Ni 8.580 2.029 1.041", "Al 7.150 0.004 1.036", "Ni 8.589 4.046 3.100", "Al 7.152 2.017 3.075", "Ni 8.576 6.064 5.110", "Al 7.156 4.044 5.113", "Ni 8.576 8.094 7.123", "Al 7.140 6.070 7.134", "Ni 8.589 10.112 9.133", "Al 7.145 8.083 9.154", "Ni 8.580 12.129 11.191", "Al 7.198 10.105 11.092", "Ni 8.674 14.158 13.252", "Al 7.199 12.237 13.254", "Ti 0.000 14.158 13.252"]}}, "guest_on_a_face_r2SCAN": {"face": "upper", "height_over_the_host's_outermost_atom_ang": 0.29, "neighbours_ang": "4 Al at 2.661, 2 Ni at 2.738, 2 Al at 2.786, 2 Ni at 3.127", "bader_charge_e": 0.86, "moment_muB": 0.88, "work_function_eV": {"upper_face": 4.47, "lower_face": 4.84}, "moment_muB_per_cell": 1.69, "starts_on_the_coarser_mesh": [{"start": "one of the search's", "energy_eV": 0.03, "face": "upper", "height_over_the_host's_outermost_atom_ang": 0.17, "neighbours_ang": "2 Ni at 2.642, 4 Al at 2.678, 2 Al at 2.739, 2 Ni at 3.052"}, {"start": "a trial of moments", "ended": "as the one given"}], "structure": {"cell_ang": [[5.721, -4.045, 0.0], [5.721, 4.045, 0.0], [0.0, 0.0, 24.6]], "atoms_ang": ["Ni 0.000 2.022 6.355", "Al -1.430 0.000 6.170", "Ni 0.000 4.048 8.295", "Al -1.429 2.022 8.259", "Ni 0.000 6.068 10.273", "Al -1.431 4.045 10.300", "Ni 0.000 8.090 12.318", "Al -1.430 6.068 12.318", "Ni 0.000 10.113 14.388", "Al -1.425 8.096 14.343", "Ni 0.000 12.123 16.400", "Al -1.457 10.113 16.384", "Al -1.513 11.989 18.481", "Ni 2.858 2.022 6.354", "Al 1.430 0.000 6.170", "Ni 2.860 4.045 8.294", "Al 1.429 2.022 8.259", "Ni 2.858 6.068 10.271", "Al 1.430 4.045 10.300", "Ni 2.860 8.090 12.318", "Al 1.430 6.068 12.318", "Ni 2.878 10.113 14.363", "Al 1.424 8.096 14.343", "Ni 2.860 12.136 16.332", "Al 1.457 10.113 16.384", "Ni 2.698 14.158 18.308", "Al 1.512 11.989 18.481", "Ni 5.721 2.022 6.354", "Al 4.291 0.000 6.170", "Ni 5.721 4.042 8.295", "Al 4.289 2.022 8.257", "Ni 5.721 6.068 10.277", "Al 4.290 4.045 10.300", "Ni 5.721 8.090 12.318", "Al 4.290 6.068 12.318", "Ni 5.721 10.113 14.332", "Al 4.296 8.084 14.343", "Ni 5.721 12.149 16.400", "Al 4.324 10.113 16.363", "Ni 5.721 14.158 18.296", "Al 4.208 12.282 18.481", "Ni 8.583 2.022 6.354", "Al 7.151 0.000 6.170", "Ni 8.581 4.045 8.294", "Al 7.152 2.022 8.257", "Ni 8.583 6.068 10.271", "Al 7.151 4.045 10.300", "Ni 8.581 8.090 12.318", "Al 7.151 6.068 12.318", "Ni 8.563 10.113 14.363", "Al 7.145 8.084 14.343", "Ni 8.581 12.136 16.332", "Al 7.118 10.113 16.363", "Ni 8.743 14.158 18.308", "Al 7.233 12.282 18.481", "Ti 0.000 14.158 18.773"]}}, "clean_slab_r2SCAN": {"work_function_eV": 4.87, "largest_move_from_the_crystal's_sites_ang": 0.11}, "rigid_opening_with_guests_r2SCAN": {"columns": ["opening_ang", "energy_J_per_m2", "traction_GPa", "largest_moment_muB"], "rows": ["0 | 0.0 | -0.2 | 0.82", "0.25 | 0.304 | 20.9 | 0.84", "0.45 | 0.789 | 26.6 | 0.87", "0.54 | 1.031 | 27.2 | 0.87", "0.65 | 1.326 | 26.4 | 0.88", "0.9 | 1.947 | 22.7 | 0.89", "1.4 | 2.808 | 12.2 | 0.82", "2.2 | 3.34 | 3.46 | 0.82", "apart | 3.578 | – | 0.84"]}, "rigid_opening_clean_r2SCAN": {"columns": ["opening_ang", "energy_J_per_m2", "traction_GPa"], "rows": ["0 | 0.0 | 0.17", "0.25 | 0.322 | 21.9", "0.45 | 0.831 | 27.7", "0.52 | 1.025 | 28.0", "0.65 | 1.386 | 27.3", "0.9 | 2.027 | 23.4", "1.4 | 2.935 | 13.7", "2.2 | 3.5 | 3.41", "apart | 3.744 | –"]}, "notes_on_the_results": {"doubts": ["From either of two starts, a single point for PBEsol's value kept under half the moments of the state that it repeats, so it may be another magnetic state's.", "From either of two starts, a single point for RPBE's value kept under half the moments of the state that it repeats, so it may be another magnetic state's."]}, "run_times": ["r²SCAN relaxation of the crystal, in VASP (2 atoms): 230 s on 16 vCPUs (AMD EPYC).", "a search of cuts and their faces on the learned potential PET-MAD (14 atoms): 77 s on 16 vCPUs (AMD EPYC).", "r²SCAN relaxation of a slab, in VASP (14 atoms): 1,736 s on 16 vCPUs (AMD EPYC).", "r²SCAN trial of moments, in VASP (14 atoms): 523 s on 16 vCPUs (AMD EPYC).", "r²SCAN relaxation of a slab, from a shake, in VASP (14 atoms): 1,610 s on 16 vCPUs (AMD EPYC).", "a search of faces in a wider cell on the learned potential PET-MAD (56 atoms): 253 s on 16 vCPUs (Intel Xeon).", "r²SCAN relaxation of a slab, in VASP, 5 runs (56 atoms): 1,291 to 13,374 s each on 32 vCPUs (AMD EPYC, Intel Xeon).", "r²SCAN trial of moments, in VASP (56 atoms): 5,514 s on 32 vCPUs (Intel Xeon).", "r²SCAN relaxation of a slab, from a shake, in VASP (56 atoms): 6,139 s on 32 vCPUs (AMD EPYC).", "a search of a guest's sites on the learned potential PET-MAD (56 atoms): 106 s on 16 vCPUs (Intel Xeon).", "r²SCAN single point of the closed cell, in VASP, 3 runs (56 atoms): 1,421 to 7,109 s each on 32 vCPUs (AMD EPYC).", "r²SCAN single point of a slab, in VASP, 4 runs (56 atoms): 3,327 to 14,061 s each on 32 vCPUs (AMD EPYC, Intel Xeon).", "r²SCAN single point of a partly opened cut, in VASP, 14 runs (56 atoms): 2,170 to 10,158 s each on 32 vCPUs (AMD EPYC, Intel Xeon).", "PBEsol relaxation of the crystal, in VASP (2 atoms): 21 s on 16 vCPUs (AMD EPYC).", "PBEsol single point of the closed cell, in VASP, 3 runs (56 atoms): 3,093 to 10,165 s each on 32 vCPUs (AMD EPYC, Intel Xeon).", "PBEsol single point of a slab, in VASP, 6 runs (56 atoms): 1,531 to 10,165 s each on 32 vCPUs (AMD EPYC, Intel Xeon).", "PBEsol single point of a partly opened cut, in VASP, 3 runs (56 atoms): 1,914 to 8,667 s each on 32 vCPUs (AMD EPYC).", "RPBE relaxation of the crystal, in VASP (2 atoms): 35 s on 16 vCPUs (AMD EPYC).", "RPBE single point of the closed cell, in VASP, 3 runs (56 atoms): 1,835 to 16,260 s each on 32 vCPUs (AMD EPYC).", "RPBE single point of a slab, in VASP, 6 runs (56 atoms): 2,106 to 10,408 s each on 32 vCPUs (AMD EPYC, Intel Xeon).", "RPBE single point of a partly opened cut, in VASP, 3 runs (56 atoms): 2,249 to 8,265 s each on 32 vCPUs (AMD EPYC).", "r²SCAN+rVV10 single point of the closed cell, in VASP, 2 runs (56 atoms): 1,613 to 7,143 s each on 32 vCPUs (AMD EPYC).", "r²SCAN+rVV10 single point of a slab, in VASP, 4 runs (56 atoms): 2,456 to 10,792 s each on 32 vCPUs (AMD EPYC).", "r²SCAN+rVV10 single point of a partly opened cut, in VASP, 2 runs (56 atoms): 2,231 to 5,158 s each on 32 vCPUs (AMD EPYC).", "r²SCAN relaxation of the crystal with its guest, in VASP, 2 runs (56 atoms): 4,989 to 9,685 s each on 32 vCPUs (AMD EPYC, Intel Xeon)."]}